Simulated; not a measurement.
{"formula": "LaAu4Al", "space_group": "Cmmm", "property": "plasma frequency and Fermi velocity", "method": {"name": "r²SCAN", "program": "The DFT code and BoltzTraP2 26.3.1", "known_error": "In our tests on 28 metals, its plasma frequencies missed the measured ones by 13% in the median and were mostly too high, most of all in the magnets Fe and FeSn, at 1.7 and 2.6 times the measured."}, "notes": ["BoltzTraP2 interpolated the bands from 722 irreducible k-points. The sums over the Fermi surface are at 300 K, without spin–orbit coupling. The plasma frequency is Drude's, unscreened. All electrons are taken to have one mean free path λ, which isn't calculated. Correlations that make electrons heavier are left out."], "values": {"plasma_frequency_eV": 5.45, "rms_fermi_velocity_1e5_m_per_s": 7.48, "resistivity_times_mean_free_path_1e-16_ohm_m2": 13.0, "lowest_plasma_frequency_eV": 4.68, "highest_plasma_frequency_eV": 6.12, "resistivity_times_mean_free_path_along_best_axis_1e-16_ohm_m2": 10.9, "resistivity_times_mean_free_path_along_worst_axis_1e-16_ohm_m2": 16.8}, "structure": {"cell": {"a": 5.902, "b": 9.142, "c": 4.543}, "sites": [["La", "2a", 0, 0, 0], ["Au", "4f", 0.25, 0.25, 0.5], ["Au", "4i", 0, 0.3451, 0], ["Al", "2c", 0.5, 0, 0.5]], "relaxed_in": "r²SCAN", "starting_structure": "a guess, made by putting other elements into another crystal's structure, and relaxing or resizing it with learned potentials"}, "ground_state": {"method": "r²SCAN", "program": "dft", "energy_above_hull_meV_per_atom": 34, "magnetic_order": "none"}, "notes_on_the_results": {"notes": ["The plasma frequency is 6.12 eV along c, 5.46 along b and 4.68 along a, with a root mean square of 5.45. On their own k-mesh, these sums have 0.42 states per eV and atom at the Fermi level.", "The resistivity times λ is 10.9 × 10⁻¹⁶ Ω m² along c, 12.7 along b and 16.8 along a, with a harmonic mean of 13.0."]}, "run_times": {"this_property": ["r²SCAN single point with band energies (6 atoms, 360 k-points, bands at 112 k-points): 18 s on 4 vCPUs (AMD EPYC).", "r²SCAN single point with band energies, 4 runs (6 atoms, 360 k-points): from 8 s (bands at 283 k-points) to 14 s (bands at 722 k-points) on 16 vCPUs (AMD EPYC), summing to 47 s.", "BoltzTraP2, band interpolation and Boltzmann transport, 3 runs (6 atoms, 4 bands): from 9 s (112 irreducible k-points) to 11 s (722 irreducible k-points) on 4 vCPUs (AMD EPYC), summing to 31 s.", "Together these used 16 vCPU-minutes."]}}